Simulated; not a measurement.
{"property": "how strain changes a point defect's energies", "host": "zinc-blende ZnTe", "formula": "ZnTe", "defect": "Mn on a site of Zn", "symbol": "Mn_Zn", "method": "Plane-wave PAW DFT, in a supercell of 256 sites with one k-point away from Γ, Gaussian smearing of 0.01 eV and no symmetry, at 0 K and without vibrations, dispersion or spin–orbit coupling. Each charge starts from its own lowest site, structure and spin, which a search of many sites, rebonded shapes and random moves had found in r²SCAN and HSE06, without strain. HSE06 relaxed the atoms to 0.005 eV/Å without strain, and to 0.01 at each strain of the series. DD-r²SCAN and r²SCAN each moved the atoms again, without strain. Each method has its own lattice and elastic constants, and its cutoff's middle is 390 eV in HSE06, 570 eV in DD-r²SCAN and 570 eV in r²SCAN. DD-r²SCAN is a dielectric-dependent global hybrid on r²SCAN, whose 12.7% of exact exchange is the inverse of r²SCAN's optical permittivity. G₀W₀ gives only the slope of the host's gap, on r²SCAN's orbitals and lattice and among 6×6×6 k-points. Each relaxed cell was searched for lower electronic states, with an open shell's net spin held. A strained one starts from the unstrained structure and magnetic order, so another form may come lower under strain. Dipoles come from the stress less the perfect supercell's, averaged over the defect's own symmetry.", "known_error": "Against measurements, and as a share of their mean size, HSE06 missed the volumes of 12 dopants in Si, Ge, GaAs and diamond by 20% on average, the pressure shifts of 16 levels in Si, Ge, GaAs and InP by 19%, and the traceless dipoles of 6 defects in Si and diamond by 26%, with every clear sign right. Most of those levels' shifts are largely the band's own. No other host was checked, and so no oxide or nitride.", "definitions": "Strain and stress are positive in tension. The conventional cell's a lies along x and its b in the plane of x and y, and tensors are listed as xx, yy, zz, yz, xz and xy. The elastic dipole is minus the formation energy's slope in the strain, with the atoms' chemical potentials fixed. The relaxation volume is that energy's slope in the pressure, where 1 Å³ is 6.24 meV/GPa. It's the crystal's change of volume at a fixed number of sites. An atom's listed neighbours are only its nearest, and may leave out bonds that are over about a tenth longer. Under biaxial strain the crystal is a film on the named plane with a free face, and under uniaxial stress a bar along the named direction with free sides, both by linear elasticity.", "notes": [], "host_crystal": {"space_group": "F-43m", "a_b_c_Å": {"HSE06": [6.146, 6.146, 6.146], "DD-r²SCAN": [6.111, 6.111, 6.111], "r²SCAN": [6.114, 6.114, 6.114]}, "volume_per_atom_Å3": {"HSE06": 29.02, "DD-r²SCAN": 28.53, "r²SCAN": 28.57}, "bulk_modulus_GPa": {"HSE06": 48, "DD-r²SCAN": 51, "r²SCAN": 50}, "elastic_constants_in_HSE06_GPa": {"C11": 69, "C12": 37, "C44": 32}, "band_gap_eV": {"HSE06": 2.16, "DD-r²SCAN": 2.5, "r²SCAN": 1.8}, "gap_under_pressure_meV_per_GPa": {"HSE06": 109.3, "DD-r²SCAN": 105.5, "r²SCAN": 100.9, "G₀W₀": 112.7}}, "states": [{"charge": 0, "net_spin_μB": 5, "structure_in_HSE06": {"point_group_within_0.04_Å": "-43m", "in_words": "One Mn has 4 Te at 2.74 Å, and lies on a site of Zn, which in the perfect crystal has 4 neighbours at a mean 2.66 Å. The largest moments, in μB, are 4.63 on Mn.", "nearest_atoms_Å": ["Mn 0.00 0.00 0.00", "Te -1.58 -1.58 -1.58", "Te 1.58 1.58 -1.58", "Te 1.58 -1.58 1.58", "Te -1.58 1.58 1.58"]}, "Bader_charges_and_volumes_in_HSE06": "Mn +1.01 e and 17.3 Å³; the perfect host's Te -0.64 e and 41.0 Å³; the perfect host's Zn +0.64 e and 17.0 Å³", "elastic_dipole_eV": {"HSE06": [2.0, 2.0, 2.0, 0.0, 0.0, 0.0], "DD-r²SCAN": [2.3, 2.3, 2.3, 0.0, 0.0, 0.0], "r²SCAN": [1.9, 1.9, 1.9, 0.0, 0.0, 0.0]}, "relaxation_volume_Å3": {"HSE06": 6.9, "DD-r²SCAN": 7.1, "r²SCAN": 6.0}, "slopes_of_the_formation_energy": {"meV_per_%_of_biaxial_strain": {"(0 0 1)": {"HSE06": -19, "DD-r²SCAN": -21, "r²SCAN": -17}}, "meV_per_%_of_strain_under_uniaxial_stress": {"[1 1 0]": {"HSE06": -9, "DD-r²SCAN": -10, "r²SCAN": -9}}}}], "agreement_of_the_methods": "Each of the defect's volumes and slopes has 3 methods. Of the 3 that aren't close to zero, they agree on every sign, and their range is a median 17% of the largest size.", "series_in_HSE06": {"hydrostatic_pressure": {"volume_change_%": [-1.5, 0.0, 1.5], "pressure_GPa": [0.74, 0.0, -0.69], "band_gap_eV": [2.234, 2.156, 2.078], "charge_0": {"change_in_formation_energy_meV": [31, 0, -30], "mean_distance_from_Mn_to_its_4_nearest_Te_Å": [2.722, 2.736, 2.749]}}, "biaxial_strain_on_(0 0 1)": {"strain_%": [-2.0, -1.0, 0.0, 1.0, 2.0], "stress_GPa": [-1.41, -0.68, 0.0, 0.64, 1.24], "volume_change_per_unit_strain": 0.93, "band_gap_eV": [2.187, 2.174, 2.156, 2.055, 1.957], "charge_0": {"change_in_formation_energy_meV": [34, 18, 0, -20, -40], "mean_distance_from_Mn_to_its_4_nearest_Te_Å": [2.719, 2.727, 2.736, 2.744, 2.753]}}, "uniaxial_stress_along_[1 1 0]": {"strain_%": [-1.0, 0.0, 1.0], "stress_GPa": [-0.66, 0.0, 0.64], "volume_change_per_unit_strain": 0.46, "band_gap_eV": [2.129, 2.156, 2.106], "charge_0": {"change_in_formation_energy_meV": [9, 0, -10], "mean_distance_from_Mn_to_its_4_nearest_Te_Å": [2.732, 2.736, 2.74]}}}, "run_times": ["HSE06 relaxation and search for lower states of the perfect supercell, in the DFT code (256 atoms): 110 s on one H100.", "HSE06 relaxation and search for lower states, in the DFT code (256 atoms): 118 s on one H100.", "HSE06 relaxations and searches for lower states under strain of the perfect supercell, in the DFT code, 3 runs (256 atoms): 215 to 430 s each on one H100.", "HSE06 relaxations and searches for lower states under strain, in the DFT code (256 atoms): 836 s on one H100.", "DD-r²SCAN relaxation and search for lower states of the perfect supercell, in the DFT code (256 atoms): 215 s on one H200.", "DD-r²SCAN relaxation and search for lower states, in the DFT code (256 atoms): 233 s on one H100.", "r²SCAN relaxation and search for lower states of the perfect supercell, in the DFT code (256 atoms): 479 s on 32 vCPUs (AMD EPYC).", "r²SCAN relaxation and search for lower states, in the DFT code (256 atoms): 2,136 s on 32 vCPUs (AMD EPYC 9755)."]}